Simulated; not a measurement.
{"formula": "MnFeGe", "space_group": "Pnma", "property": "magnetocrystalline anisotropy and orbital moments", "method": {"name": "r²SCAN with spin–orbit coupling, in the projected form, by second variation, summed by tetrahedra, without the spins' canting", "program": "dft", "known_error": "On 20 ferromagnetic metals in our tests, given their measured structures and orders, it had the measured easy direction for 16 and the anisotropy constant within a factor of two for 10, but another order can reverse its sign. r²SCAN has no unique form for spins that can tilt. On 60 random magnets with small cells, in the DFT code but with smearing, older PAW data and coarser k-meshes, the spin–orbit part in its multicollinear form, which we trust less, differed from the projected form's by a median of 21%, and had the other sign for 6."}, "notes": ["These values belong to the calculated collinear order, which may well not be the real one, and another order would have others.", "The anisotropy field is 2K/M, the magnetic hardness is √(K/μ₀M²), and the bound on the energy product is for a coercivity as large as that field.", "The anisotropy is for 0 K, and includes the dipolar energy. We haven't tested the orbital moments against measurements.", "The remaining notes are on the crystal's structure and ground state.", "r²SCAN can give a metal moments that are too large, or that the real one lacks, and can choose the wrong order.", "r²SCAN's large moments on Mn made several metals' volumes over 5% too large in our tests."], "values": {"anisotropy_constant_MJ_per_m3": 0.74, "anisotropy_energy_meV_per_magnetic_atom": 0.093, "easy_axis": "b", "hard_axis": "a", "direction_is_clear_of_the_k_point_error": true, "anisotropy_field_T": 1.2, "magnetic_hardness_parameter": 0.61, "bound_on_the_energy_product_kJ_per_m3": 496, "spin_magnetisation_T": 1.58, "orbital_moments_μB": {"spins along b": {"Mn": 0.025, "Fe": 0.058}, "spins along c": {"Mn": 0.019, "Fe": 0.052}}}, "structure": {"cell": {"a": 6.561, "b": 3.181, "c": 7.658}, "sites": [["Mn", "4c", 0.057, 0.25, 0.1693], ["Fe", "4c", 0.1222, 0.25, 0.5738], ["Ge", "4c", 0.2449, 0.25, 0.8721]], "relaxed_in": "r²SCAN", "starting_structure": "a guess, made by putting other elements into another crystal's structure, and relaxing or resizing it with learned potentials"}, "ground_state": {"method": "r²SCAN", "program": "dft", "energy_above_hull_meV_per_atom": 0, "magnetic_order": "ferromagnetic"}, "notes_on_the_results": {"notes": ["Spin–orbit coupling is added to the collinear state by second variation. In r²SCAN the spin moments within atomic spheres are Mn 3.38, Fe 2.30, Ge −0.13 μB. The magnetic atoms are taken to be those of Mn and Fe.", "The easiest direction is b. Spins along c cost 0.093 meV per magnetic atom more, and along a, the hardest, 0.109. The barrier between the first two is K = 0.74 MJ/m³, to within about 0.01 from the k-points and how they are summed.", "In meV per magnetic atom, the energy along c less that along b is made of +0.081 from spin–orbit coupling in second variation with smearing, +0.003 from removing the smearing and +0.010 from the dipolar fields between the atoms (without a sample's shape). Half the change in each element's spin–orbit energy is Mn +0.015, Fe +0.074, Ge −0.008. That splits what two elements cause together equally between them, and would add up to the first part if second order were exact.", "Orbital moments are means over a site's atoms, projected on orthogonalised (Löwdin) atomic orbitals, in second variation, and positive where parallel to the atom's spin.", "The dipolar part is summed over the spin density of the run without spin–orbit coupling. It leaves out each atom's field on itself, taking an atom to be all the points that lie nearest to it. With touching spheres as the atoms, it would be +0.009 meV per magnetic atom, in place of +0.010.", "In its projected form, r²SCAN sees the spin density only along the direction that is being tested, so a tilt of the spins away from that direction has no exchange field. Symmetry lets the spins cant when they lie along some of these directions. The projected form leaves out the energy of that canting, which can exceed the whole anisotropy, and reverse its sign.", "The finest k-mesh has 2,048 points. The directions' energies are summed on it by tetrahedra, which have no smearing but converge more slowly with the k-mesh. The density, the spin and orbital moments and the elements' shares have a Gaussian smearing of 0.1 eV. The PAW data and the cutoff, of 561 eV, are the defaults of the DFT code."]}, "run_times": {"this_property": ["r²SCAN single point (12 atoms, 256 k-points, spin-polarised): 26 s on 8 vCPUs (Intel Xeon).", "NumPy and SciPy, dipolar sum over the spin density: 6 s on 8 vCPUs (Intel Xeon).", "r²SCAN single point with force-theorem magnetic anisotropy, continued from the converged state (12 atoms, 256 k-points, 2,048-point k-mesh for the non-self-consistent bands, spin-polarised): 4.2 min on 8 vCPUs (Intel Xeon).", "Together these used 38 vCPU-minutes."]}}